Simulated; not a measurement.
{"series": "Adsorption of the compounds MH4 on bare monoclinic HfO₂(001)", "what_changes": "the central atom M", "about": "These values are gathered from the members' own records, and the series may have further members that aren't given here. A pair of members is compared in the methods that have both. The methods disagree on it if two put it in opposite orders, each by more than any stated margin, and it's otherwise too close to tell if one is within that margin. Signs are counted likewise. A percentage is null where the mean size is within the margin. Agreement between methods doesn't show that they're right.", "quantities": [{"quantity": "adsorption energy, in eV", "methods_and_checks": ["Plane-wave PAW DFT, with one adsorbate in a periodic slab's cell. A learned potential proposed the poses, r²SCAN+rVV10 relaxed the best, and the other functionals took its lowest structure, which they relaxed again on metals and left as it was elsewhere, so another form may be lower in them. Each value is for the lowest structure found in which the adsorbate stays whole, counted from the clean slab and the free adsorbate, and is negative for binding. A member that reacted in every start, or in effect in its lowest structure, is missing. Reactions weren't searched for and no barrier was calculated, so a member with no remark on a lower product may be only metastable too. Members can also differ in their cell, as each one's coverage shows, and unlike surfaces in their slab's thickness and in how fully they're ended."], "members": [{"member": "CH4", "note": "0.9 per nm²; H partly bonded to the surface's Hf at 2.57 Å; counted from a metastable form of the clean slab", "r²SCAN+rVV10": -0.29, "rev-vdW-DF2": -0.17, "RPBE-D3": -0.15, "HSE06-D3": -0.28, "ωB97M-V": -0.28}, {"member": "SiH4", "note": "0.9 per nm²; Si bonded to the surface's O at 1.68 Å, with 1 Hf–O bond of the slab opened; counted from a metastable form of the clean slab; the search also met a lower product of a reaction, at -1.99 eV in r²SCAN+rVV10; its class is unchecked against measurements", "r²SCAN+rVV10": -1.62, "rev-vdW-DF2": -1.21, "RPBE-D3": -0.99, "HSE06-D3": -1.75, "ωB97M-V": -1.51}, {"member": "GeH4", "note": "0.9 per nm²; H bonded to the surface's Hf at 2.26 Å; counted from a metastable form of the clean slab; the search also met a lower product of a reaction, at -1.04 eV in r²SCAN+rVV10; its class is unchecked against measurements", "r²SCAN+rVV10": -0.55, "rev-vdW-DF2": -0.43, "RPBE-D3": -0.39, "HSE06-D3": -0.6, "ωB97M-V": -0.57}], "agreement": {"margin": 0.05, "all methods": {"on_each_member's_sign": {"agree": 3, "disagree": 0}, "on_each_pair's_order": {"agree": 3, "disagree": 0}}, "rev-vdW-DF2 against r²SCAN+rVV10": {"on_each_member's_sign": {"agree": 3, "disagree": 0}, "on_each_pair's_order": {"agree": 3, "disagree": 0}, "mean_difference": 0.217, "mean_absolute_difference_as_percent_of_the_mean_size": 26.4, "mean_absolute_difference_in_changes_between_members_as_percent_of_their_mean_size": 21.8}, "RPBE-D3 against r²SCAN+rVV10": {"on_each_member's_sign": {"agree": 3, "disagree": 0}, "on_each_pair's_order": {"agree": 3, "disagree": 0}, "mean_difference": 0.31, "mean_absolute_difference_as_percent_of_the_mean_size": 37.8, "mean_absolute_difference_in_changes_between_members_as_percent_of_their_mean_size": 36.8}, "HSE06-D3 against r²SCAN+rVV10": {"on_each_member's_sign": {"agree": 3, "disagree": 0}, "on_each_pair's_order": {"agree": 3, "disagree": 0}, "mean_difference": -0.0567, "mean_absolute_difference_as_percent_of_the_mean_size": 7.7, "mean_absolute_difference_in_changes_between_members_as_percent_of_their_mean_size": 10.5}, "ωB97M-V against r²SCAN+rVV10": {"on_each_member's_sign": {"agree": 3, "disagree": 0}, "on_each_pair's_order": {"agree": 3, "disagree": 0}, "mean_difference": 0.0333, "mean_absolute_difference_as_percent_of_the_mean_size": 5.7, "mean_absolute_difference_in_changes_between_members_as_percent_of_their_mean_size": 9.8}}}]}